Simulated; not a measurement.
{"material": "amorphous Ge₁₅Ga₈Te₇₇", "family": "chalcogenide glasses", "design": {"Ge": 15, "As": 0, "Sb": 0, "Si": 0, "Ga": 8, "chalcogens": {"Te": 100}}, "nominal_atomic_percent": {"Ge": 15, "Ga": 8, "Te": 77.0}, "method": "One small cell of this glass, which a learned potential quenched from the melt. r²SCAN-D3 in the DFT code relaxed the atoms without spin, in a cell whose volume the potential had set, and HSE06 was run on the result. A gap lies between a cell's highest filled and lowest empty levels at Γ. The gap without tail states leaves about four orbitals per hundred atoms out of each band. The formation energy is from the elements' crystals, with no correction. The quench is many orders of magnitude faster than any real melt's, and the glass has no hydrogen or pores, so a deposited film may be denser or lighter. This composition may crystallise or unmix when it is really melted. In tests r²SCAN-D3 lowered the potential's resting cells by 20 to 75 meV/atom, so the potential's structures are approximate.", "check_against_measurements": "None of these values has been checked against measurements.", "atoms_in_the_cell": {"Ga": 6, "Ge": 12, "Te": 61}, "shows_crystalline_order": false, "formation_energy_ev_per_atom": 0.02, "r2scan_gap_ev": 0.344, "r2scan_gap_without_tail_states_ev": 0.756, "hse06_gap_ev": 0.504, "hse06_gap_without_tail_states_ev": 1.02, "relaxation": {"converged": true, "steps": 12, "energy_change_ev": -2.429, "largest_force_left_ev_per_angstrom": 0.049}, "structure_from_the_learned_potential": {"cubic_cell_side_angstrom": 14.091, "positions_angstrom": {"Ga": [[11.008, 9.7, 8.262], [4.672, 8.706, 8.663], [9.357, 4.95, 9.594], [3.956, 1.202, 9.716], [1.433, 1.768, 4.024], [7.589, 13.136, 0.757]], "Ge": [[5.566, 4.772, 8.904], [6.036, 12.385, 11.171], [9.649, 5.208, 3.66], [4.636, 11.899, 7.763], [8.722, 4.256, 5.776], [8.425, 11.814, 9.836], [11.409, 6.089, 6.499], [13.257, 1.258, 11.902], [0.256, 2.512, 0.633], [12.974, 5.489, 12.89], [12.102, 2.474, 5.214], [13.628, 4.279, 2.216]], "Te": [[10.073, 10.584, 5.989], [3.069, 8.281, 13.48], [5.43, 6.741, 13.653], [9.964, 2.096, 6.638], [6.363, 3.324, 5.257], [5.797, 10.889, 3.31], [4.836, 0.527, 12.066], [10.675, 12.526, 11.18], [3.322, 3.742, 9.63], [13.344, 7.75, 11.555], [8.812, 12.666, 7.288], [6.085, 0.971, 1.981], [2.469, 1.402, 1.548], [0.493, 8.603, 3.79], [13.663, 6.564, 1.073], [9.097, 12.51, 2.814], [9.325, 6.349, 11.803], [4.969, 5.451, 6.407], [10.564, 4.434, 13.317], [0.708, 10.648, 13.788], [3.151, 9.688, 2.926], [11.213, 3.26, 2.781], [12.552, 11.546, 9.316], [4.191, 7.052, 3.471], [13.046, 10.832, 3.547], [6.109, 11.227, 13.715], [11.883, 4.141, 9.417], [6.163, 9.956, 6.926], [11.34, 1.507, 10.153], [3.301, 1.461, 5.811], [2.13, 12.156, 1.49], [2.556, 11.907, 6.153], [5.8, 0.148, 8.138], [1.042, 10.009, 7.736], [7.975, 2.689, 0.403], [7.506, 3.126, 9.587], [12.152, 10.573, 0.942], [3.385, 4.179, 1.735], [9.423, 9.362, 1.811], [1.546, 0.369, 8.961], [4.548, 4.164, 13.276], [3.926, 10.915, 10.151], [0.901, 13.436, 11.397], [1.931, 7.196, 11.211], [13.644, 4.196, 6.553], [11.146, 7.281, 4.167], [12.688, 7.703, 8.097], [13.457, 0.347, 4.656], [8.375, 9.564, 13.36], [1.286, 4.477, 4.23], [5.895, 7.02, 10.197], [8.87, 0.398, 13.036], [8.065, 0.78, 4.073], [8.743, 6.372, 7.418], [4.364, 13.459, 4.223], [0.658, 3.51, 12.263], [2.68, 7.758, 7.261], [8.95, 9.229, 9.795], [6.822, 8.037, 3.048], [7.73, 5.467, 1.932], [12.522, 0.702, 0.247]]}}, "structure_relaxed_by_dft": {"cubic_cell_side_angstrom": 14.091, "positions_angstrom": {"Ga": [[11.28, 9.585, 8.368], [4.718, 8.599, 8.744], [9.463, 5.093, 9.485], [4.004, 0.967, 9.594], [1.412, 1.779, 4.005], [7.55, 13.248, 0.619]], "Ge": [[5.681, 4.817, 9.269], [5.992, 12.163, 11.073], [9.56, 5.318, 3.529], [4.653, 11.808, 7.736], [8.613, 4.348, 5.657], [8.764, 11.797, 10.094], [11.339, 6.15, 6.226], [13.014, 1.208, 11.838], [0.085, 2.5, 0.613], [12.905, 5.481, 12.855], [12.018, 2.401, 5.214], [13.504, 4.352, 2.166]], "Te": [[10.324, 10.691, 6.205], [2.788, 8.579, 13.881], [4.931, 6.436, 0.031], [9.768, 2.075, 6.475], [6.178, 3.385, 5.421], [5.787, 10.759, 3.312], [4.709, 0.174, 11.999], [11.108, 12.418, 11.419], [3.428, 3.515, 9.575], [13.208, 7.733, 11.517], [9.214, 12.755, 7.615], [6.176, 1.233, 1.687], [2.309, 1.503, 1.498], [0.296, 8.432, 4.121], [13.465, 6.614, 1.019], [8.923, 12.428, 2.722], [9.686, 6.671, 11.6], [5.188, 5.684, 6.788], [10.57, 4.284, 12.818], [1.114, 11.032, 13.844], [3.161, 9.658, 3.298], [11.144, 3.312, 2.832], [12.935, 11.117, 9.724], [4.411, 7.055, 4.053], [13.048, 10.643, 3.349], [6.0, 11.25, 13.727], [11.925, 3.97, 9.296], [6.176, 9.871, 6.969], [11.363, 1.2, 9.816], [3.257, 1.396, 5.741], [2.449, 12.23, 2.021], [2.533, 11.838, 6.164], [5.888, 14.068, 8.061], [1.217, 9.971, 7.852], [8.11, 2.714, 0.155], [7.665, 3.239, 9.835], [12.61, 10.353, 0.641], [3.559, 4.327, 1.491], [9.394, 9.741, 1.685], [1.524, 0.364, 8.914], [3.935, 4.211, 12.782], [3.712, 10.81, 10.017], [1.061, 13.828, 11.552], [1.895, 7.639, 11.388], [13.494, 3.997, 6.735], [11.016, 7.444, 3.925], [12.751, 7.494, 7.91], [13.323, 0.344, 4.371], [8.354, 9.861, 13.221], [1.036, 4.421, 4.203], [5.804, 7.086, 10.592], [8.669, 0.336, 12.675], [7.946, 1.249, 3.91], [8.784, 6.451, 7.271], [4.455, 13.374, 4.222], [0.51, 3.435, 12.245], [2.596, 7.508, 7.617], [9.048, 9.201, 9.72], [6.817, 7.932, 3.106], [7.836, 5.51, 1.62], [12.256, 0.784, 0.223]]}}, "run_times": ["a learned potential's quench at 0.5 K/ps in LAMMPS, 4 melts to a run, 4 runs (400 atoms): 5,437 to 5,522 s each on 4 vCPUs (AMD EPYC).", "a learned potential's quench of 6 small cells in LAMMPS (79 atoms): 312 s on 4 vCPUs (AMD EPYC).", "r²SCAN-D3 relaxation, 6 runs (79 to 83 atoms): 109 to 1,045 s each on 16 vCPUs (AMD EPYC, Intel Xeon).", "r²SCAN-D3 single point, 6 runs (79 to 83 atoms): 10 to 18 s each on 16 vCPUs (AMD EPYC).", "HSE06 single point, 6 runs (79 to 83 atoms): 34 to 174 s each on 16 vCPUs (AMD EPYC, Intel Xeon)."]}